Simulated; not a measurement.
{"formula": "Sn5(PO4)6", "space_group": "R-3", "property": "Raman spectrum", "method": {"name": "harmonic modes at Γ, from force constants, Born charges and Raman tensors by perturbation theory in r²SCAN, with Placzek's formula for a powder's areas at 532 nm and 300 K, off resonance", "program": "The DFT code, with our own scripts for the modes, their symmetries and their areas", "known_error": "In our tests on 40 insulators, half of 110 measured Raman lines were met within 1.4%, and nine in ten within 7%; none of those crystals had an imaginary mode at Γ."}, "notes": ["Strongest means of largest area. Widths aren't calculated, and a narrow line may stand taller.", "Only a few kinds of bond are examined in naming a mode's motion, so it may also stretch others.", "Wavevectors q are in the reciprocal axes of the conventional cell.", "The values leave out spin–orbit coupling.", "The remaining notes are on the crystal's structure and ground state.", "The gap in r²SCAN is typically 20 to 30% too narrow, by our tests."], "caution": "Some of these results are doubtful; see the notes after them.", "values": {"lines_allowed_by_symmetry": 34, "strongest_line_cm-1": null, "strongest_line_percent_of_area": null, "strongest_line_efficiency_1e-9_per_cm_per_sr": null, "total_efficiency_1e-9_per_cm_per_sr": null, "lines": [{"frequency_cm-1": 79, "symmetry": "Eg", "area_percent_of_strongest": null, "kinetic_energy_and_motion": "O 81%; turns PO₄ groups"}, {"frequency_cm-1": 110, "symmetry": "Ag", "area_percent_of_strongest": null, "kinetic_energy_and_motion": "Sn 53%, O 44%"}, {"frequency_cm-1": 123, "symmetry": "Eg", "area_percent_of_strongest": null, "kinetic_energy_and_motion": "O 48%, Sn 37%, P 15%"}, {"frequency_cm-1": 136, "symmetry": "Eg", "area_percent_of_strongest": null, "kinetic_energy_and_motion": "O 56%, Sn 32%"}, {"frequency_cm-1": 158, "symmetry": "Ag", "area_percent_of_strongest": null, "kinetic_energy_and_motion": "O 53%, Sn 32%, P 15%"}, {"frequency_cm-1": 165, "symmetry": "Eg", "area_percent_of_strongest": null, "kinetic_energy_and_motion": "Sn 48%, O 42%"}, {"frequency_cm-1": 177, "symmetry": "Ag", "area_percent_of_strongest": null, "kinetic_energy_and_motion": "O 43%, Sn 37%, P 20%"}, {"frequency_cm-1": 194, "symmetry": "Ag", "area_percent_of_strongest": null, "kinetic_energy_and_motion": "O 77%, Sn 16%"}, {"frequency_cm-1": 214, "symmetry": "Eg", "area_percent_of_strongest": null, "kinetic_energy_and_motion": "O 82%, P 16%; shifts PO₄ groups"}, {"frequency_cm-1": 229, "symmetry": "Ag", "area_percent_of_strongest": null, "kinetic_energy_and_motion": "O 89%; turns PO₄ groups"}, {"frequency_cm-1": 244, "symmetry": "Ag", "area_percent_of_strongest": null, "kinetic_energy_and_motion": "O 70%, Sn 20%"}, {"frequency_cm-1": 285, "symmetry": "Eg", "area_percent_of_strongest": null, "kinetic_energy_and_motion": "O 79%, Sn 17%; turns PO₄ groups"}, {"frequency_cm-1": 299, "symmetry": "Eg", "area_percent_of_strongest": null, "kinetic_energy_and_motion": "O 69%, Sn 17%"}, {"frequency_cm-1": 320, "symmetry": "Ag", "area_percent_of_strongest": null, "kinetic_energy_and_motion": "O 69%, Sn 22%"}, {"frequency_cm-1": 363, "symmetry": "Eg", "area_percent_of_strongest": null, "kinetic_energy_and_motion": "O 73%, Sn 16%"}, {"frequency_cm-1": 375, "symmetry": "Ag", "area_percent_of_strongest": null, "kinetic_energy_and_motion": "O 81%, P 18%; shifts PO₄ groups"}, {"frequency_cm-1": 408, "symmetry": "Eg", "area_percent_of_strongest": null, "kinetic_energy_and_motion": "O 93%; bends PO₄ groups"}, {"frequency_cm-1": 425, "symmetry": "Ag", "area_percent_of_strongest": null, "kinetic_energy_and_motion": "O 91%; bends PO₄ groups"}, {"frequency_cm-1": 446, "symmetry": "Ag", "area_percent_of_strongest": null, "kinetic_energy_and_motion": "O 97%; bends PO₄ groups"}, {"frequency_cm-1": 451, "symmetry": "Eg", "area_percent_of_strongest": null, "kinetic_energy_and_motion": "O 95%; bends PO₄ groups"}, {"frequency_cm-1": 539, "symmetry": "Eg", "area_percent_of_strongest": null, "kinetic_energy_and_motion": "O 65%, P 33%; bends PO₄ groups"}, {"frequency_cm-1": 560, "symmetry": "Ag", "area_percent_of_strongest": null, "kinetic_energy_and_motion": "O 66%, P 33%; bends PO₄ groups"}, {"frequency_cm-1": 586, "symmetry": "Ag", "area_percent_of_strongest": null, "kinetic_energy_and_motion": "O 61%, P 33%; bends PO₄ groups"}, {"frequency_cm-1": 593, "symmetry": "Eg", "area_percent_of_strongest": null, "kinetic_energy_and_motion": "O 66%, P 29%; bends PO₄ groups"}, {"frequency_cm-1": 629, "symmetry": "Eg", "area_percent_of_strongest": null, "kinetic_energy_and_motion": "O 65%, P 32%; bends PO₄ groups"}, {"frequency_cm-1": 660, "symmetry": "Ag", "area_percent_of_strongest": null, "kinetic_energy_and_motion": "O 68%, P 26%; bends PO₄ groups"}, {"frequency_cm-1": 960, "symmetry": "Eg", "area_percent_of_strongest": null, "kinetic_energy_and_motion": "O 65%, P 35%; stretches P–O antisymmetrically"}, {"frequency_cm-1": 1021, "symmetry": "Eg", "area_percent_of_strongest": null, "kinetic_energy_and_motion": "O 80%, P 20%; stretches P–O"}, {"frequency_cm-1": 1029, "symmetry": "Ag", "area_percent_of_strongest": null, "kinetic_energy_and_motion": "O 82%, P 18%; stretches P–O"}, {"frequency_cm-1": 1044, "symmetry": "Ag", "area_percent_of_strongest": null, "kinetic_energy_and_motion": "O 68%, P 32%; stretches P–O antisymmetrically"}, {"frequency_cm-1": 1081, "symmetry": "Eg", "area_percent_of_strongest": null, "kinetic_energy_and_motion": "O 80%, P 19%; stretches P–O"}, {"frequency_cm-1": 1098, "symmetry": "Eg", "area_percent_of_strongest": null, "kinetic_energy_and_motion": "O 61%, P 39%; stretches P–O antisymmetrically"}, {"frequency_cm-1": 1114, "symmetry": "Ag", "area_percent_of_strongest": null, "kinetic_energy_and_motion": "O 76%, P 24%; stretches P–O antisymmetrically"}, {"frequency_cm-1": 1214, "symmetry": "Ag", "area_percent_of_strongest": null, "kinetic_energy_and_motion": "O 64%, P 36%; stretches P–O antisymmetrically"}], "optical_modes_by_where_symmetry_allows_them": {"Raman": "17Ag + 17Eg", "infrared": "17Au + 17Eu"}, "mean_electronic_permittivity": 2.93}, "structure": {"cell": {"a": 8.372, "c": 23.196}, "sites": [["Sn", "3a", 0, 0, 0], ["Sn", "6c", 0, 0, 0.1482], ["Sn", "6c", 0, 0, 0.3499], ["P", "18f", 0.0015, 0.2896, 0.7487], ["O", "18f", 0.0082, 0.8012, 0.1935], ["O", "18f", 0.0318, 0.1978, 0.0884], ["O", "18f", 0.0825, 0.225, 0.3999], ["O", "18f", 0.0874, 0.2294, 0.7008]], "relaxed_in": "r²SCAN", "starting_structure": "a guess, made by putting other elements into another crystal's structure, and relaxing or resizing it with learned potentials"}, "ground_state": {"method": "r²SCAN", "program": "dft", "energy_above_hull_meV_per_atom": 0, "magnetic_order": "none"}, "notes_on_the_results": {"notes": ["By the unsettled areas, the line of largest area, at 446 cm⁻¹ and of symmetry Ag, has an efficiency of 78.6 × 10⁻⁹ per cm and steradian, and 27% of the area of all the lines. Together, they have 296 × 10⁻⁹ per cm and steradian.", "The line at 229 cm⁻¹ is 75% as strong as the strongest, so the calculation's error could make them change places.", "No strongest line or area counts as a value, since the structure is unstable as calculated.", "In the vibration at 446 cm⁻¹, with the largest move of an atom taken as 0.1 Å, the first-order changes of length include 0.00 to +0.02 Å for P–O (1.52 to 1.56 Å long, and changing most at 1.54) and 0.00 to +0.05 Å for Sn–O (2.00 to 2.07 Å long, and changing most at 2.02).", "For the three strongest lines by the unsettled areas, the sites with at least 15% of the kinetic energy are: O4 (39%) and O3 (35%) in the Ag line at 446 cm⁻¹; O1 (51%), O4 (18%) and O2 (16%) in the Ag line at 229 cm⁻¹; O1 (22%), O3 (20%), O4 (18%) and O2 (17%) in the Ag line at 194 cm⁻¹. An element's sites are numbered in the structure's order.", "An imaginary frequency means that in r²SCAN the crystal would distort along that vibration. Moving the atoms along the vibration at 38i cm⁻¹ would lower the space group to R3.", "An imaginary mode, Au at 38i cm⁻¹, isn't Raman-active, and so isn't among the lines.", "Its harmonic spectrum, by frozen waves, has a mode of 42i cm⁻¹ at q = (1/2, 0, 1/2), so the crystal may distort at 0 K, and all of this is for the undistorted structure."]}, "run_times": {"this_property": ["r²SCAN DFPT Γ-point phonons, permittivity and Born charges with their ground state (35 atoms, 25 k-points, further k-points of its own for the field's response): 94 s on 16 vCPUs (Intel Xeon).", "r²SCAN DFPT Raman tensors and χ⁽²⁾ with their ground state (35 atoms, 2×2×2 k-mesh, further k-points of its own for the field's response): 2.0 min on 16 vCPUs (Intel Xeon).", "Together these used 57 vCPU-minutes."]}}